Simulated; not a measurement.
{"series": "Adsorption of the compounds MCl5 on hydroxylated hexagonal La₂O₃(0001), with 10.0 OH per nm²", "what_changes": "the central atom M", "about": "These values are gathered from the members' own records, and the series may have further members that aren't given here. A pair of members is compared in the methods that have both. The methods disagree on it if two put it in opposite orders, each by more than any stated margin, and it's otherwise too close to tell if one is within that margin. Signs are counted likewise. A percentage is null where the mean size is within the margin. Agreement between methods doesn't show that they're right.", "quantities": [{"quantity": "adsorption energy, in eV", "methods_and_checks": ["Plane-wave PAW DFT, with one adsorbate in a periodic slab's cell. A learned potential proposed the poses, r²SCAN+rVV10 relaxed the best, and the other functionals took its lowest structure, which they relaxed again on metals and left as it was elsewhere, so another form may be lower in them. Each value is for the lowest structure found in which the adsorbate stays whole, counted from the clean slab and the free adsorbate, and is negative for binding. A member that reacted in every start, or in effect in its lowest structure, is missing. Reactions weren't searched for and no barrier was calculated, so a member with no remark on a lower product may be only metastable too. Members can also differ in their cell, as each one's coverage shows, and unlike surfaces in their slab's thickness and in how fully they're ended."], "members": [{"member": "MoCl5", "note": "0.8 per nm²; Mo bonded to the surface's O at 1.75 Å, hydrogen-bonded, with 1 La–O and 1 O–H bonds of the slab opened; counted from a metastable form of the clean slab; its class is unchecked against measurements", "r²SCAN+rVV10": -4.52, "rev-vdW-DF2": -3.99, "RPBE-D3": -4.02, "HSE06-D3": -4.86, "ωB97M-V": -4.77}, {"member": "TaCl5", "note": "0.8 per nm²; Ta bonded to the surface's O at 1.83 Å, hydrogen-bonded, with 1 La–O and 1 O–H bonds of the slab opened; counted from a metastable form of the clean slab; its class is unchecked against measurements", "r²SCAN+rVV10": -4.16, "rev-vdW-DF2": -3.66, "RPBE-D3": -3.55, "HSE06-D3": -4.54, "ωB97M-V": -4.36}, {"member": "WCl5", "note": "0.8 per nm²; W bonded to the surface's O at 1.77 Å, hydrogen-bonded, with 1 La–O and 1 O–H bonds of the slab opened; counted from a metastable form of the clean slab; its class is unchecked against measurements", "r²SCAN+rVV10": -4.64, "rev-vdW-DF2": -4.11, "RPBE-D3": -4.0, "HSE06-D3": -5.0, "ωB97M-V": -4.88}], "agreement": {"margin": 0.05, "all methods": {"on_each_member's_sign": {"agree": 3, "disagree": 0}, "on_each_pair's_order": {"agree": 2, "disagree": 0, "too_close_to_tell": 1}}, "rev-vdW-DF2 against r²SCAN+rVV10": {"on_each_member's_sign": {"agree": 3, "disagree": 0}, "on_each_pair's_order": {"agree": 3, "disagree": 0}, "mean_difference": 0.52, "mean_absolute_difference_as_percent_of_the_mean_size": 11.7, "mean_absolute_difference_in_changes_between_members_as_percent_of_their_mean_size": 6.2}, "RPBE-D3 against r²SCAN+rVV10": {"on_each_member's_sign": {"agree": 3, "disagree": 0}, "on_each_pair's_order": {"agree": 2, "disagree": 0, "too_close_to_tell": 1}, "mean_difference": 0.583, "mean_absolute_difference_as_percent_of_the_mean_size": 13.1, "mean_absolute_difference_in_changes_between_members_as_percent_of_their_mean_size": 29.2}, "HSE06-D3 against r²SCAN+rVV10": {"on_each_member's_sign": {"agree": 3, "disagree": 0}, "on_each_pair's_order": {"agree": 3, "disagree": 0}, "mean_difference": -0.36, "mean_absolute_difference_as_percent_of_the_mean_size": 8.1, "mean_absolute_difference_in_changes_between_members_as_percent_of_their_mean_size": 8.3}, "ωB97M-V against r²SCAN+rVV10": {"on_each_member's_sign": {"agree": 3, "disagree": 0}, "on_each_pair's_order": {"agree": 3, "disagree": 0}, "mean_difference": -0.23, "mean_absolute_difference_as_percent_of_the_mean_size": 5.2, "mean_absolute_difference_in_changes_between_members_as_percent_of_their_mean_size": 10.4}}}]}